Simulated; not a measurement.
{"series": "Adsorption of ZrCp(NMe2)3 on NHx-ended nitrides", "what_changes": "the nitride", "about": "These values are gathered from the members' own records, and the series may have further members that aren't given here. A pair of members is compared in the methods that have both. The methods disagree on it if two put it in opposite orders, each by more than any stated margin, and it's otherwise too close to tell if one is within that margin. Signs are counted likewise. A percentage is null where the mean size is within the margin. Agreement between methods doesn't show that they're right.", "quantities": [{"quantity": "adsorption energy, in eV", "methods_and_checks": ["Plane-wave PAW DFT, with one adsorbate in a periodic slab's cell. A learned potential proposed the poses, r²SCAN+rVV10 relaxed the best, and the other functionals took its lowest structure, which they relaxed again on metals and left as it was elsewhere, so another form may be lower in them. Each value is for the lowest structure found in which the adsorbate stays whole, counted from the clean slab and the free adsorbate, and is negative for binding. A member that reacted in every start, or in effect in its lowest structure, is missing. Reactions weren't searched for and no barrier was calculated, so a member with no remark on a lower product may be only metastable too. Members can also differ in their cell, as each one's coverage shows, and unlike surfaces in their slab's thickness and in how fully they're ended."], "members": [{"member": "AlN(0001), with NH₂ on three in four of the top Al atoms and NH₃ on the rest", "note": "1.0 per nm²; no bond to the surface; its class is unchecked against measurements", "r²SCAN+rVV10": -0.8, "rev-vdW-DF2": -0.69, "RPBE-D3": -0.8, "HSE06-D3": -0.84, "ωB97M-V": -0.92}, {"member": "β-Si₃N₄(0001) with 6.0 NH₂ and 6.0 NH per nm²", "note": "0.7 per nm²; hydrogen-bonded; its class is unchecked against measurements", "r²SCAN+rVV10": -0.93, "rev-vdW-DF2": -0.79, "RPBE-D3": -0.98, "HSE06-D3": -0.97, "ωB97M-V": -0.96}, {"member": "TiN(111), with a full layer of NH in the places of the next N", "note": "0.7 per nm²; no bond to the surface; its class is unchecked against measurements", "r²SCAN+rVV10": -0.89, "rev-vdW-DF2": -0.74, "vdW-DF2": -0.75}, {"member": "GaN(0001), with NH₂ on three in four of the top Ga atoms and NH₃ on the rest", "note": "1.0 per nm²; no bond to the surface; its class is unchecked against measurements", "r²SCAN+rVV10": -0.8, "rev-vdW-DF2": -0.65, "RPBE-D3": -0.75, "HSE06-D3": -0.82, "ωB97M-V": -0.9}, {"member": "θ-TaN(0001), with a full layer of NH in the places of the next N", "note": "1.1 per nm²; no bond to the surface; without the slab its periodic images attract it by 0.09 eV in r²SCAN+rVV10; its class is unchecked against measurements", "r²SCAN+rVV10": -1.0, "rev-vdW-DF2": -0.83, "vdW-DF2": -0.85}], "agreement": {"margin": 0.05, "all methods": {"on_each_member's_sign": {"agree": 5, "disagree": 0}, "on_each_pair's_order": {"agree": 5, "disagree": 0, "too_close_to_tell": 5}}, "rev-vdW-DF2 against r²SCAN+rVV10": {"on_each_member's_sign": {"agree": 5, "disagree": 0}, "on_each_pair's_order": {"agree": 6, "disagree": 0, "too_close_to_tell": 4}, "mean_difference": 0.144, "mean_absolute_difference_as_percent_of_the_mean_size": 16.3, "mean_absolute_difference_in_changes_between_members_as_percent_of_their_mean_size": 24.5}, "RPBE-D3 against r²SCAN+rVV10": {"on_each_member's_sign": {"agree": 3, "disagree": 0}, "on_each_pair's_order": {"agree": 2, "disagree": 0, "too_close_to_tell": 1}, "mean_difference": 0.0, "mean_absolute_difference_as_percent_of_the_mean_size": 4.0, "mean_absolute_difference_in_changes_between_members_as_percent_of_their_mean_size": 76.9}, "HSE06-D3 against r²SCAN+rVV10": {"on_each_member's_sign": {"agree": 3, "disagree": 0}, "on_each_pair's_order": {"agree": 2, "disagree": 0, "too_close_to_tell": 1}, "mean_difference": -0.0333, "mean_absolute_difference_as_percent_of_the_mean_size": 4.0, "mean_absolute_difference_in_changes_between_members_as_percent_of_their_mean_size": 15.4}, "ωB97M-V against r²SCAN+rVV10": {"on_each_member's_sign": {"agree": 3, "disagree": 0}, "on_each_pair's_order": {"agree": 1, "disagree": 0, "too_close_to_tell": 2}, "mean_difference": -0.0833, "mean_absolute_difference_as_percent_of_the_mean_size": 9.9, "mean_absolute_difference_in_changes_between_members_as_percent_of_their_mean_size": 69.2}, "vdW-DF2 against r²SCAN+rVV10": {"on_each_member's_sign": {"agree": 2, "disagree": 0}, "on_each_pair's_order": {"agree": 1, "disagree": 0}, "mean_difference": 0.145, "mean_absolute_difference_as_percent_of_the_mean_size": 15.3, "mean_absolute_difference_in_changes_between_members_as_percent_of_their_mean_size": 9.1}}}]}